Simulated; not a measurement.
{"series": "Selective deposition: Mo(NtBu)₂(NMe₂)₂ [bis(tert-butylimido)bis(dimethylamido)molybdenum] on a layer of aniline on each surface", "what_changes": "the surface", "about": "These values are gathered from the members' own records, and the series may have further members that aren't given here. A pair of members is compared in the methods that have both. The methods disagree on it if two put it in opposite orders, each by more than any stated margin, and it's otherwise too close to tell if one is within that margin. Signs are counted likewise. A percentage is null where the mean size is within the margin. Agreement between methods doesn't show that they're right.", "quantities": [{"quantity": "the whole precursor's adsorption energy on the full layer, in eV", "methods_and_checks": ["Plane-wave PAW DFT on slabs in the DFT code. Learned potentials proposed the structures, r²SCAN+rVV10 converged them, and any other method is a single point on those. Energies have no zero-point terms. Each member has the fastest of its searched reactions, by transition-state theory at 250 °C and 10 Pa, so the sort can change along the series. A product can fall back until its by-product leaves, or until a further step uses it up, which is assumed to take a second. An H atom that splits off an arriving molecule on a metal is assumed not to return. The layer is one packing in a small periodic cell, on an ideal slab, and a missing molecule repeats in every cell. A real layer has a range of gaps, and boundaries and dirt, and can spread aside to make room. A co-reactant can also change it, as by hydrolysing a silane's remaining ligands. So these numbers don't say whether a real film grows. No barrier in a layer has been checked against a measurement. Forty cases on layers were searched again, from another seed and with twice the effort. In r²SCAN+rVV10, 76 bound states moved by 0.06 eV on average (5% of the binding), and three were lower by 0.2 to 0.9 eV. 126 reactions' tops moved by 0.15 eV (13% of their mean distance from the gas's level): 12 were lower by 0.2 to 1.3 eV, and 14 higher by 0.2 to 1.0. So the fastest rate at 250 °C moved over a hundredfold on 17 of 75 faces. Both searches share their potentials and their rules for sites, and can miss the same path. These are calculated steps on ideal slabs, and no forecast of whether or where a film grows, even where the methods agree. A rule that we built on such steps called 22 of 50 published cases of selective deposition rightly (44%), where always saying “no selectivity” gets 25."], "members": [{"member": "bare Mo(110)", "r²SCAN+rVV10": -0.95, "rev-vdW-DF2": -0.76, "optB88-vdW": -1.09}, {"member": "bare W(110)", "r²SCAN+rVV10": -1.08, "rev-vdW-DF2": -0.91, "optB88-vdW": -1.28}]}, {"quantity": "the energy of the fastest reaction's top on the full layer, from the reactants, in eV", "methods_and_checks": ["Plane-wave PAW DFT on slabs in the DFT code. Learned potentials proposed the structures, r²SCAN+rVV10 converged them, and any other method is a single point on those. Energies have no zero-point terms. Each member has the fastest of its searched reactions, by transition-state theory at 250 °C and 10 Pa, so the sort can change along the series. A product can fall back until its by-product leaves, or until a further step uses it up, which is assumed to take a second. An H atom that splits off an arriving molecule on a metal is assumed not to return. The layer is one packing in a small periodic cell, on an ideal slab, and a missing molecule repeats in every cell. A real layer has a range of gaps, and boundaries and dirt, and can spread aside to make room. A co-reactant can also change it, as by hydrolysing a silane's remaining ligands. So these numbers don't say whether a real film grows. No barrier in a layer has been checked against a measurement. Forty cases on layers were searched again, from another seed and with twice the effort. In r²SCAN+rVV10, 76 bound states moved by 0.06 eV on average (5% of the binding), and three were lower by 0.2 to 0.9 eV. 126 reactions' tops moved by 0.15 eV (13% of their mean distance from the gas's level): 12 were lower by 0.2 to 1.3 eV, and 14 higher by 0.2 to 1.0. So the fastest rate at 250 °C moved over a hundredfold on 17 of 75 faces. Both searches share their potentials and their rules for sites, and can miss the same path. These are calculated steps on ideal slabs, and no forecast of whether or where a film grows, even where the methods agree. A rule that we built on such steps called 22 of 50 published cases of selective deposition rightly (44%), where always saying “no selectivity” gets 25."], "members": [{"member": "bare Mo(110)", "note": "[C₆H₅N]H* + Mo(NtBu)₂(NMe₂)₂ → [C₆H₅N]Mo(NtBu)₂(NMe₂)* + HNMe₂, where the inhibitor's group is in square brackets. Its top is a constrained structure, and no saddle.", "r²SCAN+rVV10": 0.69, "rev-vdW-DF2": 0.97, "optB88-vdW": 0.66}, {"member": "bare W(110)", "note": "[C₆H₅N]H* + Mo(NtBu)₂(NMe₂)₂ → [C₆H₅N]Mo(NtBu)₂(NMe₂)* + HNMe₂, where the inhibitor's group is in square brackets. Its top is a constrained structure, and no saddle.", "r²SCAN+rVV10": 0.25, "rev-vdW-DF2": 0.5, "optB88-vdW": 0.14}]}, {"quantity": "the whole precursor's adsorption energy on the layer with one molecule missing, in eV", "methods_and_checks": ["Plane-wave PAW DFT on slabs in the DFT code. Learned potentials proposed the structures, r²SCAN+rVV10 converged them, and any other method is a single point on those. Energies have no zero-point terms. Each member has the fastest of its searched reactions, by transition-state theory at 250 °C and 10 Pa, so the sort can change along the series. A product can fall back until its by-product leaves, or until a further step uses it up, which is assumed to take a second. An H atom that splits off an arriving molecule on a metal is assumed not to return. The layer is one packing in a small periodic cell, on an ideal slab, and a missing molecule repeats in every cell. A real layer has a range of gaps, and boundaries and dirt, and can spread aside to make room. A co-reactant can also change it, as by hydrolysing a silane's remaining ligands. So these numbers don't say whether a real film grows. No barrier in a layer has been checked against a measurement. Forty cases on layers were searched again, from another seed and with twice the effort. In r²SCAN+rVV10, 76 bound states moved by 0.06 eV on average (5% of the binding), and three were lower by 0.2 to 0.9 eV. 126 reactions' tops moved by 0.15 eV (13% of their mean distance from the gas's level): 12 were lower by 0.2 to 1.3 eV, and 14 higher by 0.2 to 1.0. So the fastest rate at 250 °C moved over a hundredfold on 17 of 75 faces. Both searches share their potentials and their rules for sites, and can miss the same path. These are calculated steps on ideal slabs, and no forecast of whether or where a film grows, even where the methods agree. A rule that we built on such steps called 22 of 50 published cases of selective deposition rightly (44%), where always saying “no selectivity” gets 25."], "members": [{"member": "bare Mo(110)", "r²SCAN+rVV10": -1.15, "rev-vdW-DF2": -0.91, "optB88-vdW": -1.21}, {"member": "bare W(110)", "r²SCAN+rVV10": -1.25, "rev-vdW-DF2": -1.04, "optB88-vdW": -1.36}]}, {"quantity": "the energy of the fastest reaction's top on the layer with one molecule missing, from the reactants, in eV", "methods_and_checks": ["Plane-wave PAW DFT on slabs in the DFT code. Learned potentials proposed the structures, r²SCAN+rVV10 converged them, and any other method is a single point on those. Energies have no zero-point terms. Each member has the fastest of its searched reactions, by transition-state theory at 250 °C and 10 Pa, so the sort can change along the series. A product can fall back until its by-product leaves, or until a further step uses it up, which is assumed to take a second. An H atom that splits off an arriving molecule on a metal is assumed not to return. The layer is one packing in a small periodic cell, on an ideal slab, and a missing molecule repeats in every cell. A real layer has a range of gaps, and boundaries and dirt, and can spread aside to make room. A co-reactant can also change it, as by hydrolysing a silane's remaining ligands. So these numbers don't say whether a real film grows. No barrier in a layer has been checked against a measurement. Forty cases on layers were searched again, from another seed and with twice the effort. In r²SCAN+rVV10, 76 bound states moved by 0.06 eV on average (5% of the binding), and three were lower by 0.2 to 0.9 eV. 126 reactions' tops moved by 0.15 eV (13% of their mean distance from the gas's level): 12 were lower by 0.2 to 1.3 eV, and 14 higher by 0.2 to 1.0. So the fastest rate at 250 °C moved over a hundredfold on 17 of 75 faces. Both searches share their potentials and their rules for sites, and can miss the same path. These are calculated steps on ideal slabs, and no forecast of whether or where a film grows, even where the methods agree. A rule that we built on such steps called 22 of 50 published cases of selective deposition rightly (44%), where always saying “no selectivity” gets 25."], "members": [{"member": "bare Mo(110)", "note": "[C₆H₆N]* + Mo(NtBu)₂(NMe₂)₂ → NMe₂* + [C₆H₆N]Mo(NtBu)₂(NMe₂)*, where the inhibitor's group is in square brackets.", "r²SCAN+rVV10": -0.93, "rev-vdW-DF2": -0.63, "optB88-vdW": -0.97}, {"member": "bare W(110)", "note": "[C₆H₅N]H* + Mo(NtBu)₂(NMe₂)₂ → [C₆H₅N]Mo(NtBu)₂(NMe₂)* + HNMe₂, where the inhibitor's group is in square brackets.", "r²SCAN+rVV10": -0.41, "rev-vdW-DF2": -0.21, "optB88-vdW": -0.5}]}]}